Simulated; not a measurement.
{"formula": "Ca5Sb3F", "space_group": "I4/mcm", "property": "Seebeck coefficient against doping and temperature", "of": {"carriers": "holes"}, "method": {"name": "Boltzmann equation at a constant relaxation time, on r²SCAN's bands with spin–orbit coupling and without rVV10", "program": "The DFT code and BoltzTraP2 26.3.1", "known_error": "In our tests on 18 doped crystals with gaps under 1 eV in r²SCAN, it missed 76 measured coefficients by 24 μV/K in the median, and nine in ten by under 100."}, "notes": ["BoltzTraP2 interpolated the bands from 177 k-points that symmetry leaves distinct, and misses further points near the edges by about 6 meV.", "Each mass is that of one parabolic band with as many holes and the same conductivity or Seebeck coefficient. Those are of the holes alone, and count the undoped crystal's own among them.", "The values without an axis are for grains of all orientations side by side.", "While one sign of carrier conducts, the coefficient depends on how the relaxation time changes with energy, and not on its length. The second set of values has scattering in proportion to the density of states, which in doped crystals missed measurements by more, nearly always falling short, and sometimes had the wrong sign.", "Doping only moves the Fermi level in the static crystal's bands, which is crude at 10²¹ per cm³. Phonon drag and polarons are left out, and whether the crystal can be so doped or so heated isn't calculated.", "The remaining notes are on the crystal's structure and ground state.", "Without spin–orbit coupling, a narrow gap in r²SCAN+rVV10 of a compound of Sb, Te, Hg or Tl can be too wide as well as too narrow.", "With spin–orbit coupling a gap in r²SCAN+rVV10 is usually too narrow, so it needn't be nearer the real one than the gap without."], "caution": "Some of these results are doubtful; see the notes after them.", "structure": {"cell": {"a": 8.442, "c": 13.827}, "sites": [["Ca", "4c", 0, 0, 0], ["Ca", "16l", 0.148, 0.648, 0.1411], ["Sb", "4a", 0, 0, 0.25], ["Sb", "8h", 0.3438, 0.8438, 0], ["F", "4b", 0, 0.5, 0.25]], "relaxed_in": "r²SCAN+rVV10", "starting_structure": "a guess, made by putting other elements into another crystal's structure, and relaxing or resizing it with learned potentials"}, "values": {"net_doping_per_cm3": [1e+18, 1e+19, 1e+20, 1e+21], "seebeck_coefficient_microvolt_per_K": {"300 K": [354, 171, 59, null], "600 K": [452, 268, 120, 49], "900 K": [200, 324, 174, 69]}, "seebeck_coefficient_with_scattering_by_density_of_states_microvolt_per_K": {"300 K": [293, 116, 13, null], "600 K": [384, 194, 43, 5], "900 K": [332, 246, 81, 9]}, "seebeck_coefficient_by_axis_microvolt_per_K": {"a": {"300 K": [354, 171, 60, null], "600 K": [454, 269, 122, 51], "900 K": [239, 329, 176, 71]}, "c": {"300 K": [357, 173, 50, null], "600 K": [429, 258, 97, 7], "900 K": [-103, 269, 138, 19]}}, "conductivity_over_relaxation_time_1e18_per_ohm_m_s": {"300 K": [0.096, 0.91, 6.7, null], "600 K": [0.08, 0.77, 6.2, 37], "900 K": [0.18, 0.67, 5.6, 35]}, "conductivity_over_relaxation_time_by_axis_1e18_per_ohm_m_s": {"a": {"300 K": [0.13, 1.3, 9.2, null], "600 K": [0.11, 1.1, 8.6, 54], "900 K": [0.24, 0.93, 7.8, 51]}, "c": {"300 K": [0.023, 0.22, 1.6, null], "600 K": [0.019, 0.18, 1.4, 3.9], "900 K": [0.061, 0.15, 1.1, 3.7]}}, "undoped_seebeck_coefficient_microvolt_per_K": {"600 K": 130, "900 K": 75}, "undoped_seebeck_coefficient_with_scattering_by_density_of_states_microvolt_per_K": {"600 K": 483, "900 K": 320}, "undoped_seebeck_coefficient_by_axis_microvolt_per_K": {"a": {"600 K": 202, "900 K": 124}, "c": {"600 K": -293, "900 K": -245}}, "undoped_conductivity_over_relaxation_time_1e18_per_ohm_m_s": {"600 K": 0.011, "900 K": 0.16}, "undoped_conductivity_over_relaxation_time_by_axis_1e18_per_ohm_m_s": {"a": {"600 K": 0.015, "900 K": 0.21}, "c": {"600 K": 0.0049, "900 K": 0.065}}, "undoped_carriers_of_each_sign_per_cm3": {"600 K": 9.2e+16, "900 K": 1.5e+18}, "fermi_level_below_the_valence_band_top_eV": {"300 K": [-0.04, 0.03, 0.18, null], "600 K": [-0.15, -0.02, 0.16, 0.49], "900 K": [-0.22, -0.1, 0.12, 0.47]}, "conductivity_mass_in_electron_masses": {"300 K": [0.29, 0.31, 0.42, null], "600 K": [0.35, 0.37, 0.46, 0.76], "900 K": [0.43, 0.43, 0.5, 0.79]}, "seebeck_mass_in_electron_masses": {"300 K": [0.34, 0.35, 0.43, null], "600 K": [0.38, 0.39, 0.49, 0.82], "900 K": [0.46, 0.47, 0.55, 0.79]}, "highest_power_factor_over_relaxation_time_1e10_W_per_m_K2_s": {"300 K": 3.1, "600 K": 11, "900 K": 20}, "doping_at_that_power_factor_per_cm3": {"300 K": 4e+20, "600 K": 4e+20, "900 K": 4e+20}, "seebeck_coefficient_at_that_power_factor_microvolt_per_K": {"300 K": 42, "600 K": 75, "900 K": 105}, "with_a_coefficient_of_at_least_100_microvolt_per_K": {"highest_power_factor_over_relaxation_time_1e10_W_per_m_K2_s": {"300 K": 2.8, "600 K": 9.6}, "doping_at_that_power_factor_per_cm3": {"300 K": 2e+19, "600 K": 2e+20}, "seebeck_coefficient_at_that_power_factor_microvolt_per_K": {"300 K": 138, "600 K": 100}}, "gap_of_these_bands_eV": 0.64}, "ground_state": {"method": "r²SCAN+rVV10", "program": "dft", "energy_above_hull_meV_per_atom": 0, "magnetic_order": "none"}, "notes_on_the_results": {"notes": ["The undoped crystal's own electrons and holes change the coefficient by 10 μV/K or more up to 10¹⁹ per cm³ at 900 K, and the second set's often at heavier doping and lower temperature too. Those values hang on the gap, and on giving electrons and holes the same relaxation time. r²SCAN usually makes a gap too narrow. HSE06 gives these bands a gap of 0.81 eV.", "The bands have a gap of 0.64 eV, against a gap of 0.81 eV without spin–orbit coupling.", "Within 0.3 eV of their top, the valence bands have maxima at Γ (one valley) and at Γ (one valley, 0.28 eV lower).", "The undoped values hang on the gap, and the coefficient above all on the assumption that electrons and holes have the same relaxation time. At 600 K they hold only for a perfect crystal, since a real one's defects can outnumber so few carriers. At 300 K the gap is too wide for the sums to give them.", "A null Seebeck coefficient at one doping is where the Fermi level would lie over 0.5 eV beyond the gap, which wasn't calculated.", "The highest power factor is sought among the dopings of 10¹⁷ to 10²¹ per cm³ that give the coefficient the carriers' own sign, and leave the Fermi level within 0.5 eV of the gap. At 300 and 600 K its coefficient is under 100 μV/K in size, so the carriers' own conduction of heat would leave a poor thermoelectric."]}, "run_times": {"this_property": ["r²SCAN single point, 2 runs (18 atoms): 14 s (3×3×3 k-mesh) and 22 s (75 k-points) on 4 vCPUs (AMD EPYC).", "r²SCAN single point with band energies, 2 runs (18 atoms, 75 k-points): 12 s (bands at 20 k-points) and 18 s (bands at 50 k-points) on 16 vCPUs (AMD EPYC).", "r²SCAN+SOC single point with band energies, 4 runs (18 atoms, 75 k-points): from 40 s (bands at 7 k-points) to 4.1 min (bands at 111 k-points) on 16 vCPUs (Intel Xeon), summing to 8.6 min.", "BoltzTraP2, band interpolation and Boltzmann transport (18 atoms, 12 bands, 177 irreducible k-points): 5 s on 4 vCPUs (AMD EPYC).", "BoltzTraP2, band interpolation and search for valleys (18 atoms, 12 bands, 177 irreducible k-points): 4 s on 4 vCPUs (AMD EPYC).", "Together these used 2.5 vCPU-hours."]}}